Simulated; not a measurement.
{"formula": "Ra2AcTaO6", "space_group": "C2/m", "property": "effective masses", "method": {"name": "r²SCAN without spin–orbit coupling or phonons, as the bare bands' conductivity masses, averaged over each edge's carriers at 300 K", "program": "The DFT code and BoltzTraP2 26.3.1", "known_error": "In our tests against HSE06 with spin–orbit coupling, r²SCAN's mean masses were 8% off for the electrons of 12 semiconductors and 13% off for the holes of nine, which were mostly too light."}, "notes": ["A carrier's mass is the harmonic mean over directions.", "The distance to the next band is the least at one k-point, among the states within 0.1 eV of the edge.", "Spin–orbit coupling on its heavy atoms can change the masses markedly.", "Coordinates of k are in the reciprocal axes of the conventional cell.", "The remaining notes are on the crystal's structure and ground state.", "Nearly all the compounds of Ra from which the hull is built are copies of like elements' compounds, so a missing competing phase is likelier than usual.", "In a wide-gap oxide of Ti, V, Nb, Ta, Mo or W, the gap in r²SCAN is typically 0 to 15% below the measured edge of absorption, by our tests."], "values": {"electron_mass_mₑ": 0.71, "electron_masses_by_direction_mₑ": {"along b": 0.5, "at 7° from c": 0.53, "at 7° from the normal to the bc plane": 3.0}, "electron_density_of_states_mass_mₑ": 0.92, "effective_density_of_conduction_states_at_300_K_per_cm3": 2.2e+19, "conduction_bottom_at": "zone-boundary point k = (1, 0, 0)", "distance_to_the_next_conduction_band_eV": 1.04, "hole_mass_mₑ": 1.8, "hole_masses_by_direction_mₑ": {"at 2° from the normal to the bc plane": 1.1, "at 2° from c": 2.2, "along b": 3.1}, "hole_density_of_states_mass_mₑ": 6.2, "effective_density_of_valence_states_at_300_K_per_cm3": 3.9e+20, "valence_top_at": "near k = (0.67, 0.27, −0.62)", "distance_to_the_next_valence_band_eV": 0.0}, "structure": {"cell": {"a": 10.793, "b": 6.235, "c": 6.311, "beta": 125.17}, "sites": [["Ra", "4i", 0.2478, 0, 0.7429], ["Ac", "2a", 0, 0, 0], ["Ta", "2d", 0, 0.5, 0.5], ["O", "4i", 0.2773, 0, 0.2163], ["O", "8j", 0.0334, 0.273, 0.3122]], "relaxed_in": "r²SCAN", "starting_structure": "a guess, made by putting other elements into another crystal's structure, with its cell estimated from like compounds, by learned potentials and a fit to DFT's volumes"}, "ground_state": {"method": "r²SCAN", "program": "dft", "energy_above_hull_meV_per_atom": 0, "magnetic_order": "none"}, "run_times": {"this_property": ["r²SCAN single point with band energies, 2 runs (10 atoms, 60 k-points): 6 s (bands at 1 k-point) and 13 s (bands at 88 k-points) on 4 vCPUs (AMD EPYC).", "r²SCAN single point with band energies, 4 runs (10 atoms, 60 k-points): from 12 s (bands at 288 k-points) to 19 s (bands at 320 k-points) on 16 vCPUs (AMD EPYC), summing to 59 s.", "BoltzTraP2, band interpolation and Boltzmann transport (10 atoms, 9 bands, 604 irreducible k-points): 13 s on 4 vCPUs (AMD EPYC).", "Together these used 18 vCPU-minutes."]}}